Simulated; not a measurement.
{"title": "A molecule parts over two of the surface's atoms (the etchant: HF; the proton's relay: none; the surface: bare rutile TiO₂(110); the earlier steps: 3 × HF on one Ti; the atoms to which its halves are drawn: Ti and O)", "sort": "a molecule parts over two of the surface's atoms", "series": [{"series": "A molecule parts over two of the surface's atoms (the etchant: HF; the proton's relay: none; the earlier steps: 3 × HF on one cation; the atoms to which its halves are drawn: a cation and O)", "what_changes": "the surface and its site", "here": "bare rutile TiO₂(110); Ti and O"}, {"series": "A molecule parts over two of the surface's atoms (the etchant: HF; the proton's relay: none; the surface: bare rutile TiO₂(110); the atoms to which its halves are drawn: Ti and O; the earlier steps' gas: HF)", "what_changes": "the number of earlier steps on that atom", "here": "3"}, {"series": "A molecule parts over two of the surface's atoms (the etchant: HX; the proton's relay: none; the surface: bare rutile TiO₂(110); the earlier steps: 3 × HX on one Ti; the atoms to which its halves are drawn: Ti and O)", "what_changes": "the halogen X", "here": "F"}], "method": "The structures were to be converged with r²SCAN+rVV10 on a slab, in the DFT code, after any search for them with a learned potential.", "no_result": "The potential found no product of an earlier step that holds together. ", "run_times": ["search for the lowest product with the learned potential PET-MAD and D3(BJ), 3 runs (128 to 132 atoms): 307 to 523 s each on 16 vCPUs (AMD EPYC, Intel Xeon).", "r²SCAN+rVV10 relaxation, with the learned potential PET-MAD choosing the steps, 4 runs (126 to 130 atoms): 64 to 73 s each on 16 vCPUs (AMD EPYC).", "r²SCAN+rVV10 single point, with a search for lower electronic states, 4 runs (126 to 130 atoms): 154 to 192 s each on 16 vCPUs (AMD EPYC).", "r²SCAN+rVV10 relaxation of a molecule in the DFT code, with the learned potential PET-MAD choosing the steps (2 atoms): 11 s on 8 vCPUs (AMD EPYC).", "r²SCAN+rVV10 single point of a molecule in the DFT code, with a search for lower electronic states (2 atoms): 17 s on 8 vCPUs (AMD EPYC)."]}